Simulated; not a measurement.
{"material": "Pnma Sb₂S₃(100) on Pbcm TlF(100)", "family": "junctions of semiconductors and insulators", "design": {"substrate": "TlF", "film": "Sb2S3", "fit": 1}, "method": "One abrupt interface between two stoichiometric slabs in vacuum, at 0 K, with the film strained to the substrate. Indices are on the axes of each space group's standard setting. Each crystal was relaxed beforehand in r²SCAN+rVV10 in VASP. The learned potential PET-MAD ranked its faces and endings, and with D3 chose the arrangement, and but for magnetic metals and some other magnets set the film's thinning and inner displacements and each slab's far face, which DFT holds as they are. r²SCAN+rVV10 in our DFT code (PAW, 480 eV, dipole correction) relaxed up to 6 Å on each side of the interface, and the same atoms of each slab alone, for up to three pairs of endings. The values are those of the pair with the highest work of separation less the cost of its two cuts, which is the potential's less what the bare slabs gain in DFT. Band edges are those of the unstrained bulk crystals in HSE06, plus any spin–orbit shift from r²SCAN in VASP, lined up by the atoms' potentials in each slab's middle, and followed to the interface along any field there.", "check_against_measurements": {"summary": "The valence offsets were compared with published measurements on 103 pairs, whatever face was measured, and the conduction offsets on 40, many of them derived from measured gaps. They were 0.91 and 0.93 eV off (root mean square). Half of the valence offsets were within 0.38 eV, but 19 missed by over 1 eV, and the worst by 3.9 eV. Sorted afterwards, those with a face that is said to be made neutral by a partly filled plane, or with a warning of a field, did no better than predicting no change, and those with a gap of over 6 eV were about 1.2 eV off. The work and the dipole are unchecked. About a fifth of the library was added after this comparison: most of its magnets, ordered alloys and semimetals, every crystal of over 24 atoms, and those with Pr, Nd or a noble gas.", "properties": {"valence offset": {"bar": "missed, with a mean error in a change of 0.92 eV, against a bar of 0.35 and 1.76 for predicting no change", "least_change_taken_as_resolved": "0.95 eV"}, "conduction offset": {"bar": "missed, with a mean error in a change of 0.70 eV, against a bar of 0.35 and 1.42 for predicting no change", "least_change_taken_as_resolved": "0.95 eV"}}}, "warnings": ["Nothing tests how far the two crystals would react in time, or whether this interface could be grown. Other faces, endings or oxygen contents can give very different values."], "substrate": {"formula": "TlF", "space_group": "Pbcm", "lattice_lengths_A": [6.046, 5.356, 5.044], "face": "(100)", "cells_in_the_ending": 1, "outer_planes_before_relaxing": "Tl₂, F₂ at 0.8 Å, F₂ at 2.4 Å", "on_the_relaxed_bare_face": "each element's outermost atom lies at a depth of 0.0 Å for Tl and 0.8 Å for F", "hse06_gap_eV": 3.49, "r2scan_rvv10_gap_without_spin_orbit_coupling_eV": 3.12, "spin_orbit_coupling_included": true, "bare_ionisation_energy_eV": 6.1, "bare_electron_affinity_eV": 2.6}, "film": {"formula": "Sb2S3", "space_group": "Pnma", "lattice_lengths_A": [11.443, 3.839, 11.22], "face": "(100)", "cells_in_the_ending": 1, "outer_planes_before_relaxing": "S, SbS at 0.8 Å, SbS at 1.9 Å, SbS at 2.8 Å", "on_the_relaxed_bare_face": "each element's outermost atom lies at a depth of 0.0 Å for S and 0.7 Å for Sb", "note": "The lattice lengths are the unstrained crystal's, and the bare levels the strained film's.", "hse06_gap_eV": 1.78, "r2scan_rvv10_gap_without_spin_orbit_coupling_eV": 1.47, "spin_orbit_coupling_included": true, "bare_ionisation_energy_eV": 5.8, "bare_electron_affinity_eV": 4.02}, "fit": "3 cells of Sb₂S₃(100) on 5 of TlF(100), with [001] along [012], in 135.1 Å² and 240 atoms; the film is strained by +4.8% and −0.2% in the plane and −1.3% along its normal", "values": {"valence_offset_eV": 0.34, "conduction_offset_eV": -1.37, "work_of_separation_J_per_m2": 0.24, "shortest_distance_across_A": 3.4, "interface_dipole_eV": 0.05, "alignment": "straddling (type I), with the lower conduction edge in Sb₂S₃ and the higher valence edge in Sb₂S₃"}, "standard_errors": {}, "definitions": {"valence_offset_eV": "The film's valence edge less the substrate's.", "conduction_offset_eV": "The film's conduction edge less the substrate's.", "work_of_separation_J_per_m2": "The energy to part the interface into two relaxed slabs, with the film still strained.", "shortest_distance_across_A": "The shortest distance between an atom of the substrate and one of the film.", "interface_dipole_eV": "How far joining raises the film's levels against the substrate's, from where a common vacuum level puts them."}, "search": ["the learned potential PET-MAD, with D3's dispersion, relaxed 32 placings, and has a work of separation of 0.26 J/m² for this one", "TlF ends, before relaxing and in one cell of its face, in Tl₂, F₂ at 0.8 Å, F₂ at 2.4 Å", "Sb₂S₃ ends, before relaxing and in one cell of its face, in S, SbS at 0.8 Å, SbS at 1.9 Å, SbS at 2.8 Å"], "other_endings": [], "bonding": "shortest distance across 3.40 Å (S–Tl, the film's atom first); contacts within 1.17 times their covalent radii and 0.7 Å of both atoms' shortest: none", "structure": {"cell_A": [[-10.088, 5.356, 0.0], [-5.044, -10.711, 0.0], [0.0, 0.0, 53.76]], "symbols": "Tl Tl F F F F Tl Tl Tl Tl F F F F Tl Tl Tl Tl F F F F Tl Tl Tl Tl F F F F Tl Tl Tl Tl F F F F Tl Tl Tl Tl F F F F Tl Tl Tl Tl F F F F Tl Tl Tl Tl F F F F Tl Tl Tl Tl F F F F Tl Tl Tl Tl F F F F Tl Tl Tl Tl F F F F Tl Tl Tl Tl F F F F Tl Tl Tl Tl F F F F Tl Tl Tl Tl F F F F Tl Tl Tl Tl F F F F Tl Tl S Sb S S Sb Sb S S Sb S S Sb S S Sb Sb S S Sb S S Sb S S Sb Sb S S Sb S S Sb S S Sb Sb S S Sb S S Sb S S Sb Sb S S Sb S S Sb S S Sb Sb S S Sb S S Sb S S Sb Sb S S Sb S S Sb S S Sb Sb S S Sb S S Sb S S Sb Sb S S Sb S S Sb S S Sb Sb S S Sb S S Sb S S Sb Sb S S Sb S S Sb S S Sb Sb S S Sb S", "substrate_atoms": 120, "positions_from_the_learned_potential_A": [[-8.82, -2.73, 7.12], [-6.3, -5.29, 7.11], [-8.82, -0.32, 7.87], [-6.3, -2.34, 7.87], [-6.31, -5.02, 9.54], [-8.83, -3.01, 9.54], [-6.31, -2.61, 10.29], [-8.83, -0.06, 10.29], [-8.83, -2.75, 13.21], [-6.3, -5.29, 13.21], [-8.83, -0.34, 13.96], [-6.3, -2.34, 13.96], [-6.3, -5.02, 15.63], [-8.83, -3.01, 15.63], [-6.3, -2.61, 16.38], [-8.83, -0.07, 16.38], [-8.88, -2.74, 19.32], [-6.32, -5.29, 19.24], [-8.83, -0.34, 20.1], [-6.32, -2.34, 19.91], [-6.3, -5.08, 21.63], [-8.91, -3.02, 21.71], [-6.4, -2.64, 22.4], [-8.78, -0.03, 22.56], [-8.82, 2.63, 7.12], [-6.3, 0.07, 7.11], [-13.87, -5.67, 7.87], [-6.3, 3.02, 7.87], [-6.31, 0.34, 9.54], [-8.83, 2.35, 9.54], [-6.31, 2.74, 10.29], [-13.87, -5.42, 10.29], [-8.83, 2.61, 13.21], [-6.3, 0.07, 13.21], [-13.87, -5.69, 13.96], [-6.3, 3.01, 13.96], [-6.3, 0.34, 15.63], [-8.83, 2.34, 15.63], [-6.3, 2.75, 16.38], [-13.87, -5.43, 16.38], [-8.83, 2.62, 19.38], [-6.35, 0.08, 19.29], [-13.86, -5.69, 20.09], [-6.31, 3.06, 20.0], [-6.31, 0.35, 21.7], [-8.85, 2.4, 21.79], [-6.26, 2.77, 22.5], [-13.86, -5.39, 22.53], [-3.78, -2.73, 7.12], [-11.35, 0.07, 7.11], [-3.78, -0.32, 7.87], [-1.26, -2.34, 7.87], [-11.35, 0.34, 9.54], [-3.79, -3.01, 9.54], [-1.26, -2.61, 10.29], [-3.78, -0.06, 10.29], [-3.78, -2.75, 13.21], [-11.35, 0.07, 13.21], [-3.78, -0.34, 13.96], [-1.26, -2.34, 13.96], [-11.35, 0.34, 15.63], [-3.78, -3.01, 15.63], [-1.26, -2.61, 16.38], [-3.78, -0.07, 16.38], [-3.78, -2.79, 19.31], [-11.33, 0.09, 19.38], [-3.8, -0.35, 19.9], [-1.28, -2.32, 20.12], [-11.37, 0.34, 21.79], [-3.78, -3.03, 21.73], [-1.28, -2.61, 22.54], [-3.79, -0.08, 22.34], [-8.82, -8.08, 7.12], [-1.26, 0.07, 7.11], [-8.82, -5.67, 7.87], [-6.3, -7.7, 7.87], [-1.26, 0.34, 9.54], [-8.83, -8.36, 9.54], [-6.31, -7.97, 10.29], [-8.83, -5.42, 10.29], [-8.83, -8.1, 13.21], [-1.26, 0.07, 13.21], [-8.83, -5.69, 13.96], [-6.3, -7.7, 13.96], [-1.26, 0.34, 15.63], [-8.83, -8.37, 15.63], [-6.3, -7.96, 16.38], [-8.83, -5.43, 16.38], [-8.87, -8.1, 19.21], [-1.24, 0.06, 19.3], [-8.82, -5.69, 19.91], [-6.31, -7.72, 19.91], [-1.21, 0.35, 21.69], [-8.82, -8.38, 21.58], [-6.35, -7.93, 22.33], [-8.87, -5.49, 22.43], [-13.87, -2.73, 7.12], [-11.35, -5.29, 7.11], [-3.78, -5.67, 7.87], [-11.35, -2.34, 7.87], [-11.35, -5.02, 9.54], [-13.87, -3.01, 9.54], [-11.35, -2.61, 10.29], [-3.78, -5.42, 10.29], [-13.87, -2.75, 13.21], [-11.35, -5.29, 13.21], [-3.78, -5.69, 13.96], [-11.35, -2.34, 13.96], [-11.35, -5.02, 15.63], [-13.87, -3.01, 15.63], [-11.35, -2.61, 16.38], [-3.78, -5.43, 16.38], [-13.83, -2.75, 19.33], [-11.37, -5.27, 19.31], [-3.78, -5.7, 20.05], [-11.36, -2.29, 20.12], [-11.4, -4.98, 21.71], [-13.88, -2.98, 21.73], [-11.33, -2.61, 22.57], [-3.82, -5.44, 22.47], [-11.08, -0.42, 46.65], [-10.44, -2.95, 46.0], [-4.37, -6.24, 45.92], [-7.93, -1.95, 44.94], [-2.53, -4.92, 44.78], [-6.79, -4.83, 44.05], [-11.22, -2.57, 43.73], [-4.77, -3.6, 43.04], [-8.8, -1.48, 42.7], [-8.08, -4.09, 42.05], [-12.34, 0.39, 41.02], [-4.64, -5.93, 40.38], [-10.7, -2.72, 40.11], [-5.39, -3.42, 39.31], [-10.97, -0.4, 39.06], [-8.27, -4.03, 38.38], [-3.78, -6.37, 38.12], [-8.56, -1.72, 37.33], [-4.53, -3.87, 37.05], [-6.91, -4.82, 36.42], [-11.11, -0.36, 35.37], [-10.42, -2.99, 34.74], [-4.35, -6.19, 34.47], [-7.97, -1.9, 33.67], [-2.39, -4.93, 33.41], [-6.77, -4.86, 32.74], [-11.26, -2.54, 32.48], [-4.81, -3.6, 31.69], [-8.82, -1.46, 31.41], [-8.12, -4.07, 30.77], [-12.29, 0.39, 29.72], [-4.62, -5.93, 29.13], [-10.66, -2.69, 28.72], [-5.36, -3.45, 28.1], [-11.0, -0.36, 27.73], [-8.44, -4.01, 27.03], [-3.77, -6.37, 26.84], [-8.56, -1.77, 25.87], [-4.52, -3.84, 25.85], [-6.86, -4.88, 25.18], [-12.76, -3.99, 46.65], [-12.12, -6.52, 46.0], [-6.06, -9.81, 45.92], [-9.61, -5.52, 44.94], [-4.21, -8.5, 44.78], [-8.47, -8.4, 44.05], [-12.9, -6.14, 43.73], [-6.46, -7.17, 43.04], [-10.48, -5.05, 42.7], [-9.76, -7.66, 42.05], [-14.02, -3.18, 41.02], [-6.32, -9.5, 40.38], [-12.38, -6.29, 40.11], [-7.07, -6.99, 39.31], [-12.66, -3.97, 39.06], [-9.95, -7.6, 38.38], [-5.46, -9.94, 38.12], [-10.24, -5.29, 37.33], [-6.21, -7.44, 37.05], [-8.59, -8.39, 36.42], [-12.79, -3.93, 35.37], [-12.1, -6.56, 34.74], [-6.03, -9.76, 34.47], [-9.65, -5.47, 33.67], [-4.07, -8.5, 33.41], [-8.46, -8.43, 32.74], [-12.94, -6.11, 32.48], [-6.49, -7.17, 31.69], [-10.51, -5.03, 31.41], [-9.81, -7.65, 30.77], [-13.96, -3.17, 29.72], [-6.31, -9.5, 29.13], [-12.36, -6.25, 28.72], [-7.04, -7.02, 28.12], [-12.69, -3.92, 27.72], [-10.12, -7.57, 27.01], [-5.42, -9.96, 26.86], [-10.28, -5.31, 25.85], [-6.23, -7.4, 25.85], [-8.57, -8.42, 25.16], [-9.4, 3.15, 46.65], [-8.76, 0.62, 46.0], [-2.69, -2.67, 45.92], [-6.24, 1.62, 44.94], [-0.85, -1.35, 44.78], [-5.11, -1.26, 44.05], [-9.54, 1.0, 43.73], [-3.09, -0.03, 43.04], [-7.12, 2.09, 42.7], [-6.4, -0.52, 42.05], [-10.65, 3.96, 41.02], [-2.95, -2.36, 40.38], [-9.01, 0.86, 40.11], [-3.71, 0.15, 39.31], [-9.29, 3.17, 39.06], [-6.59, -0.46, 38.38], [-2.1, -2.8, 38.12], [-6.87, 1.85, 37.33], [-2.85, -0.3, 37.05], [-5.23, -1.25, 36.42], [-9.43, 3.21, 35.37], [-8.73, 0.58, 34.74], [-2.66, -2.62, 34.47], [-6.29, 1.67, 33.67], [-0.71, -1.36, 33.41], [-5.09, -1.29, 32.74], [-9.58, 1.03, 32.48], [-3.13, -0.03, 31.69], [-7.14, 2.11, 31.41], [-6.44, -0.5, 30.77], [-10.61, 3.94, 29.73], [-2.94, -2.36, 29.13], [-9.0, 0.88, 28.73], [-3.66, 0.15, 28.12], [-9.33, 3.23, 27.73], [-6.78, -0.43, 27.09], [-2.08, -2.8, 26.85], [-6.93, 1.8, 25.89], [-2.87, -0.27, 25.84], [-5.2, -1.28, 25.26]], "relaxed_positions_A": [[-8.82, -2.73, 7.12], [-6.3, -5.29, 7.11], [-8.82, -0.32, 7.87], [-6.3, -2.34, 7.87], [-6.31, -5.02, 9.54], [-8.83, -3.01, 9.54], [-6.31, -2.61, 10.29], [-8.83, -0.06, 10.29], [-8.83, -2.75, 13.21], [-6.3, -5.29, 13.21], [-8.83, -0.34, 13.96], [-6.3, -2.34, 13.96], [-6.3, -5.02, 15.63], [-8.83, -3.01, 15.63], [-6.3, -2.61, 16.38], [-8.83, -0.07, 16.38], [-8.89, -2.73, 19.29], [-6.31, -5.3, 19.24], [-8.83, -0.34, 20.13], [-6.32, -2.36, 19.91], [-6.29, -5.1, 21.63], [-8.91, -3.04, 21.69], [-6.41, -2.65, 22.36], [-8.78, -0.02, 22.56], [-8.82, 2.63, 7.12], [-6.3, 0.07, 7.11], [-13.87, -5.67, 7.87], [-6.3, 3.02, 7.87], [-6.31, 0.34, 9.54], [-8.83, 2.35, 9.54], [-6.31, 2.74, 10.29], [-13.87, -5.42, 10.29], [-8.83, 2.61, 13.21], [-6.3, 0.07, 13.21], [-13.87, -5.69, 13.96], [-6.3, 3.01, 13.96], [-6.3, 0.34, 15.63], [-8.83, 2.34, 15.63], [-6.3, 2.75, 16.38], [-13.87, -5.43, 16.38], [-8.84, 2.63, 19.38], [-6.36, 0.07, 19.26], [-13.88, -5.69, 20.14], [-6.32, 3.05, 20.02], [-6.3, 0.35, 21.68], [-8.86, 2.39, 21.8], [-6.27, 2.76, 22.49], [-13.87, -5.38, 22.55], [-3.78, -2.73, 7.12], [-11.35, 0.07, 7.11], [-3.78, -0.32, 7.87], [-1.26, -2.34, 7.87], [-11.35, 0.34, 9.54], [-3.79, -3.01, 9.54], [-1.26, -2.61, 10.29], [-3.78, -0.06, 10.29], [-3.78, -2.75, 13.21], [-11.35, 0.07, 13.21], [-3.78, -0.34, 13.96], [-1.26, -2.34, 13.96], [-11.35, 0.34, 15.63], [-3.78, -3.01, 15.63], [-1.26, -2.61, 16.38], [-3.78, -0.07, 16.38], [-3.76, -2.79, 19.31], [-11.33, 0.09, 19.39], [-3.81, -0.35, 19.93], [-1.28, -2.32, 20.18], [-11.37, 0.34, 21.81], [-3.78, -3.04, 21.74], [-1.29, -2.63, 22.57], [-3.79, -0.08, 22.31], [-8.82, -8.08, 7.12], [-1.26, 0.07, 7.11], [-8.82, -5.67, 7.87], [-6.3, -7.7, 7.87], [-1.26, 0.34, 9.54], [-8.83, -8.36, 9.54], [-6.31, -7.97, 10.29], [-8.83, -5.42, 10.29], [-8.83, -8.1, 13.21], [-1.26, 0.07, 13.21], [-8.83, -5.69, 13.96], [-6.3, -7.7, 13.96], [-1.26, 0.34, 15.63], [-8.83, -8.37, 15.63], [-6.3, -7.96, 16.38], [-8.83, -5.43, 16.38], [-8.88, -8.1, 19.19], [-1.23, 0.05, 19.29], [-8.83, -5.69, 19.92], [-6.32, -7.74, 19.97], [-1.23, 0.36, 21.7], [-8.82, -8.4, 21.57], [-6.36, -7.95, 22.33], [-8.88, -5.5, 22.4], [-13.87, -2.73, 7.12], [-11.35, -5.29, 7.11], [-3.78, -5.67, 7.87], [-11.35, -2.34, 7.87], [-11.35, -5.02, 9.54], [-13.87, -3.01, 9.54], [-11.35, -2.61, 10.29], [-3.78, -5.42, 10.29], [-13.87, -2.75, 13.21], [-11.35, -5.29, 13.21], [-3.78, -5.69, 13.96], [-11.35, -2.34, 13.96], [-11.35, -5.02, 15.63], [-13.87, -3.01, 15.63], [-11.35, -2.61, 16.38], [-3.78, -5.43, 16.38], [-13.82, -2.74, 19.34], [-11.38, -5.28, 19.31], [-3.78, -5.71, 20.12], [-11.37, -2.29, 20.16], [-11.41, -4.99, 21.71], [-13.89, -2.97, 21.75], [-11.32, -2.62, 22.57], [-3.82, -5.44, 22.49], [-11.06, -0.42, 46.62], [-10.42, -2.95, 45.96], [-4.35, -6.24, 45.88], [-7.9, -1.95, 44.9], [-2.51, -4.92, 44.75], [-6.77, -4.83, 44.01], [-11.2, -2.57, 43.69], [-4.75, -3.59, 43.0], [-8.78, -1.48, 42.66], [-8.06, -4.09, 42.02], [-12.32, 0.39, 40.98], [-4.62, -5.93, 40.35], [-10.68, -2.71, 40.08], [-5.37, -3.42, 39.28], [-10.95, -0.4, 39.03], [-8.25, -4.03, 38.34], [-3.76, -6.37, 38.09], [-8.54, -1.72, 37.29], [-4.51, -3.87, 37.02], [-6.89, -4.82, 36.38], [-11.09, -0.36, 35.34], [-10.39, -2.98, 34.71], [-4.33, -6.18, 34.43], [-7.95, -1.9, 33.64], [-2.37, -4.93, 33.37], [-6.75, -4.86, 32.71], [-11.24, -2.54, 32.44], [-4.79, -3.6, 31.65], [-8.8, -1.46, 31.38], [-8.1, -4.07, 30.74], [-12.28, 0.39, 29.7], [-4.6, -5.9, 29.09], [-10.64, -2.69, 28.72], [-5.36, -3.43, 28.07], [-10.96, -0.36, 27.71], [-8.41, -4.03, 27.03], [-3.76, -6.34, 26.81], [-8.57, -1.78, 25.89], [-4.53, -3.82, 25.81], [-6.88, -4.88, 25.14], [-12.74, -3.99, 46.62], [-12.1, -6.52, 45.96], [-6.04, -9.81, 45.88], [-9.59, -5.52, 44.9], [-4.19, -8.49, 44.75], [-8.45, -8.4, 44.01], [-12.88, -6.14, 43.69], [-6.44, -7.17, 43.0], [-10.46, -5.05, 42.66], [-9.74, -7.66, 42.02], [-14.0, -3.18, 40.98], [-6.3, -9.5, 40.35], [-12.36, -6.28, 40.08], [-7.05, -6.99, 39.28], [-12.63, -3.97, 39.03], [-9.93, -7.6, 38.34], [-5.44, -9.94, 38.09], [-10.22, -5.29, 37.29], [-6.19, -7.44, 37.02], [-8.57, -8.39, 36.38], [-12.77, -3.93, 35.34], [-12.08, -6.55, 34.71], [-6.01, -9.75, 34.43], [-9.63, -5.47, 33.64], [-4.05, -8.5, 33.37], [-8.43, -8.43, 32.71], [-12.92, -6.11, 32.44], [-6.47, -7.17, 31.65], [-10.48, -5.03, 31.38], [-9.79, -7.64, 30.74], [-13.94, -3.15, 29.69], [-6.29, -9.46, 29.07], [-12.35, -6.24, 28.73], [-7.05, -7.02, 28.08], [-12.66, -3.93, 27.7], [-10.09, -7.59, 27.02], [-5.41, -9.96, 26.83], [-10.29, -5.32, 25.88], [-6.25, -7.38, 25.78], [-8.6, -8.41, 25.13], [-9.38, 3.15, 46.62], [-8.74, 0.62, 45.96], [-2.67, -2.66, 45.88], [-6.22, 1.62, 44.9], [-0.83, -1.35, 44.75], [-5.09, -1.26, 44.01], [-9.52, 1.0, 43.69], [-3.07, -0.02, 43.0], [-7.1, 2.09, 42.66], [-6.38, -0.52, 42.02], [-10.63, 3.96, 40.98], [-2.93, -2.36, 40.35], [-8.99, 0.86, 40.08], [-3.69, 0.15, 39.28], [-9.27, 3.17, 39.03], [-6.57, -0.46, 38.34], [-2.08, -2.8, 38.09], [-6.85, 1.85, 37.29], [-2.83, -0.3, 37.02], [-5.21, -1.25, 36.38], [-9.41, 3.21, 35.34], [-8.71, 0.59, 34.71], [-2.64, -2.61, 34.43], [-6.27, 1.67, 33.64], [-0.69, -1.36, 33.37], [-5.07, -1.29, 32.71], [-9.56, 1.03, 32.44], [-3.11, -0.03, 31.65], [-7.12, 2.11, 31.38], [-6.42, -0.5, 30.74], [-10.6, 3.95, 29.71], [-2.91, -2.33, 29.09], [-8.98, 0.88, 28.74], [-3.65, 0.16, 28.07], [-9.3, 3.22, 27.71], [-6.74, -0.45, 27.09], [-2.07, -2.8, 26.82], [-6.93, 1.8, 25.92], [-2.89, -0.24, 25.78], [-5.22, -1.24, 25.22]], "largest_force_eV_per_A": 0.043}, "run_times": ["structure search with the learned potential PET-MAD and D3 (240 atoms): 492 s on 16 vCPUs (AMD EPYC).", "r²SCAN+rVV10 potentials and edges of a bulk crystal in our DFT code, 2 runs (8 to 20 atoms): 4 to 6 s each on 16 vCPUs (AMD EPYC).", "HSE06 band edges of a bulk crystal in our DFT code, 2 runs (8 to 20 atoms): 8 to 18 s each on 16 vCPUs (AMD EPYC).", "r²SCAN+rVV10 relaxation of a slab in our DFT code, 3 runs (120 to 240 atoms): 67 to 1,355 s each on 16 vCPUs (Intel Xeon).", "r²SCAN+rVV10 single point of a slab in our DFT code, 3 runs (120 to 240 atoms): 58 to 510 s each on 16 vCPUs (Intel Xeon)."]}